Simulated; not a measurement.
{"formula": "Hf2Rh3Sn2", "space_group": "R3m", "property": "plasma frequency and Fermi velocity", "method": {"name": "r²SCAN", "program": "The DFT code and BoltzTraP2 26.3.1", "known_error": "In our tests on 28 metals, its plasma frequencies missed the measured ones by 13% in the median and were mostly too high, most of all in the magnets Fe and FeSn, at 1.7 and 2.6 times the measured."}, "notes": ["BoltzTraP2 interpolated the bands from 169 irreducible k-points. The sums over the Fermi surface are at 300 K, without spin–orbit coupling. The plasma frequency is Drude's, unscreened. All electrons are taken to have one mean free path λ, which isn't calculated. Correlations that make electrons heavier are left out.", "These are the figures of the magnetic order that is given, and can change much with that order.", "The remaining notes are on the crystal's structure and ground state.", "The magnetic orders were compared without spin–orbit coupling, which is strong on Rh, and can change which is lowest.", "r²SCAN can give a metal moments that are too large, or that the real one lacks, and can choose the wrong order."], "values": {"plasma_frequency_eV": 1.89, "rms_fermi_velocity_1e5_m_per_s": 2.38, "resistivity_times_mean_free_path_1e-16_ohm_m2": 34.6, "lowest_plasma_frequency_eV": 1.73, "highest_plasma_frequency_eV": 1.96, "resistivity_times_mean_free_path_along_best_axis_1e-16_ohm_m2": 32.5, "resistivity_times_mean_free_path_along_worst_axis_1e-16_ohm_m2": 39.8, "spin_polarisation_of_current_percent": 100}, "structure": {"cell": {"a": 4.506, "c": 21.994}, "sites": [["Hf", "3a", 0, 0, 0], ["Hf", "3a", 0, 0, 0.4932], ["Rh", "3a", 0, 0, 0.1234], ["Rh", "3a", 0, 0, 0.6202], ["Rh", "3a", 0, 0, 0.8726], ["Sn", "3a", 0, 0, 0.2511], ["Sn", "3a", 0, 0, 0.7438]], "relaxed_in": "r²SCAN", "starting_structure": "a guess, made by putting other elements into another crystal's structure, and relaxing or resizing it with learned potentials"}, "ground_state": {"method": "r²SCAN", "program": "dft", "energy_above_hull_meV_per_atom": 0, "magnetic_order": "ferromagnetic"}, "notes_on_the_results": {"notes": ["The plasma frequency is 1.96 eV in the ab plane and 1.73 along c, with a root mean square of 1.89.", "The resistivity times λ is 32.5 × 10⁻¹⁶ Ω m² in the ab plane and 39.8 along c, with a harmonic mean of 34.6.", "The mean plasma frequency is 1.89 eV for the majority spin and 0.06 eV for the minority spin, which add in squares. In these sums the two spins have 0.44 and 0.00 states per eV and atom. With one relaxation time, the current's spin polarisation is 100%, in favour of the majority spin."]}, "run_times": {"this_property": ["r²SCAN single point with band energies, 3 runs (7 atoms, 864 k-points, spin-polarised): from 26 s (bands at 80 k-points) to 41 s (bands at 320 k-points) on 16 vCPUs (AMD EPYC), summing to 95 s.", "BoltzTraP2, band interpolation and Boltzmann transport, 2 runs (7 atoms, 10 bands): 3 s (80 irreducible k-points) and 3 s (169 irreducible k-points) on 4 vCPUs (AMD EPYC).", "Together these used 26 vCPU-minutes."]}}